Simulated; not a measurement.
{"series": "Adsorption of TaCl5 on bare oxides", "what_changes": "the oxide", "about": "These values are gathered from the members' own records, and the series may have further members that aren't given here. A pair of members is compared in the methods that have both. The methods disagree on it if two put it in opposite orders, each by more than any stated margin, and it's otherwise too close to tell if one is within that margin. Signs are counted likewise. A percentage is null where the mean size is within the margin. Agreement between methods doesn't show that they're right.", "quantities": [{"quantity": "adsorption energy, in eV", "methods_and_checks": ["Plane-wave PAW DFT, with one adsorbate in a periodic slab's cell. A learned potential proposed the poses, r²SCAN+rVV10 relaxed the best, and the other functionals took its lowest structure, which they relaxed again on metals and left as it was elsewhere, so another form may be lower in them. Each value is for the lowest structure found in which the adsorbate stays whole, counted from the clean slab and the free adsorbate, and is negative for binding. A member that reacted in every start, or in effect in its lowest structure, is missing. Reactions weren't searched for and no barrier was calculated, so a member with no remark on a lower product may be only metastable too. Members can also differ in their cell, as each one's coverage shows, and unlike surfaces in their slab's thickness and in how fully they're ended."], "members": [{"member": "bare MgO(100)", "note": "0.7 per nm²; Ta bonded to the surface's O at 1.94 Å, with 1 Mg–O bond of the slab opened; its class is unchecked against measurements", "r²SCAN+rVV10": -2.82, "rev-vdW-DF2": -2.39, "RPBE-D3": -2.59, "HSE06-D3": -3.33, "ωB97M-V": -2.93}, {"member": "bare α-Al₂O₃(0001)", "note": "0.7 per nm²; Ta bonded to the surface's O at 2.12 Å; its class is unchecked against measurements", "r²SCAN+rVV10": -2.98, "rev-vdW-DF2": -2.69, "RPBE-D3": -2.41, "HSE06-D3": -3.32, "ωB97M-V": -3.16}, {"member": "bare α-quartz SiO₂(0001), closed by siloxane bridges", "note": "0.7 per nm²; no bond to the surface; its class is unchecked against measurements", "r²SCAN+rVV10": -0.42, "rev-vdW-DF2": -0.35, "RPBE-D3": -0.44, "HSE06-D3": -0.62, "ωB97M-V": -0.49}, {"member": "bare anatase TiO₂(101)", "note": "0.9 per nm²; Ta bonded to the surface's O at 1.99 Å; its class is unchecked against measurements", "r²SCAN+rVV10": -2.13, "rev-vdW-DF2": -1.73, "RPBE-D3": -1.64, "HSE06-D3": -2.39, "ωB97M-V": -2.22}, {"member": "bare Cu₂O(111)", "note": "0.8 per nm²; Ta bonded to the surface's O at 1.92 Å; counted from a metastable form of the clean slab; its class is unchecked against measurements; its own record has a doubt", "r²SCAN+rVV10": -3.5, "rev-vdW-DF2": -3.01, "RPBE-D3": -3.0, "HSE06-D3": -3.93, "ωB97M-V": -3.67}, {"member": "bare wurtzite ZnO(10-10)", "note": "0.7 per nm²; Ta bonded to the surface's O at 1.88 Å, with 1 Zn–O bond of the slab opened; the search also met a lower product of a reaction, at -4.06 eV in r²SCAN+rVV10; its class is unchecked against measurements", "r²SCAN+rVV10": -3.95, "rev-vdW-DF2": -3.37, "RPBE-D3": -3.34, "HSE06-D3": -4.22, "ωB97M-V": -4.2}, {"member": "bare β-Ga₂O₃(010)", "note": "0.7 per nm²; Ta bonded to the surface's O at 1.94 Å, with 1 Ta–Cl bond much stretched; counted from a metastable form of the clean slab; the search also met a lower product of a reaction, at -5.18 eV in r²SCAN+rVV10; its class is unchecked against measurements; its own record has a doubt", "r²SCAN+rVV10": -3.78, "rev-vdW-DF2": -3.2, "RPBE-D3": -2.82, "HSE06-D3": -3.93, "ωB97M-V": -3.91}, {"member": "bare bixbyite Y₂O₃(111)", "note": "0.5 per nm²; Ta bonded to the surface's O at 1.88 Å; its class is unchecked against measurements", "r²SCAN+rVV10": -4.15, "rev-vdW-DF2": -3.67, "RPBE-D3": -3.52, "HSE06-D3": -4.47, "ωB97M-V": -4.35}, {"member": "bare monoclinic ZrO₂(-111)", "note": "0.8 per nm²; Ta bonded to the surface's O at 1.88 Å; its class is unchecked against measurements", "r²SCAN+rVV10": -3.43, "rev-vdW-DF2": -2.93, "RPBE-D3": -2.68, "HSE06-D3": -3.78, "ωB97M-V": -3.69}, {"member": "bare bixbyite In₂O₃(111)", "note": "0.6 per nm²; Ta bonded to the surface's O at 1.93 Å, with 1 Ta–Cl bond much stretched; the search also met a lower product of a reaction, at -3.84 eV in r²SCAN+rVV10; its class is unchecked against measurements; its own record has a doubt", "r²SCAN+rVV10": -3.07, "rev-vdW-DF2": -2.52, "RPBE-D3": -2.43, "HSE06-D3": -3.29, "ωB97M-V": -3.29}, {"member": "bare hexagonal La₂O₃(0001)", "note": "0.8 per nm²; Ta bonded to the surface's O at 1.88 Å; its class is unchecked against measurements", "r²SCAN+rVV10": -3.42, "rev-vdW-DF2": -2.89, "RPBE-D3": -2.54, "HSE06-D3": -3.92, "ωB97M-V": -3.55}, {"member": "bare monoclinic HfO₂(-111)", "note": "0.8 per nm²; Ta bonded to the surface's O at 1.88 Å; its class is unchecked against measurements", "r²SCAN+rVV10": -3.5, "rev-vdW-DF2": -2.95, "RPBE-D3": -2.76, "HSE06-D3": -3.79, "ωB97M-V": -3.74}], "agreement": {"margin": 0.05, "all methods": {"on_each_member's_sign": {"agree": 12, "disagree": 0}, "on_each_pair's_order": {"agree": 54, "disagree": 7, "too_close_to_tell": 5}}, "rev-vdW-DF2 against r²SCAN+rVV10": {"on_each_member's_sign": {"agree": 12, "disagree": 0}, "on_each_pair's_order": {"agree": 62, "disagree": 1, "too_close_to_tell": 3}, "mean_difference": 0.454, "mean_absolute_difference_as_percent_of_the_mean_size": 14.7, "mean_absolute_difference_in_changes_between_members_as_percent_of_their_mean_size": 14.7}, "RPBE-D3 against r²SCAN+rVV10": {"on_each_member's_sign": {"agree": 12, "disagree": 0}, "on_each_pair's_order": {"agree": 59, "disagree": 3, "too_close_to_tell": 4}, "mean_difference": 0.582, "mean_absolute_difference_as_percent_of_the_mean_size": 18.9, "mean_absolute_difference_in_changes_between_members_as_percent_of_their_mean_size": 29.2}, "HSE06-D3 against r²SCAN+rVV10": {"on_each_member's_sign": {"agree": 12, "disagree": 0}, "on_each_pair's_order": {"agree": 56, "disagree": 1, "too_close_to_tell": 9}, "mean_difference": -0.32, "mean_absolute_difference_as_percent_of_the_mean_size": 10.3, "mean_absolute_difference_in_changes_between_members_as_percent_of_their_mean_size": 13.0}, "ωB97M-V against r²SCAN+rVV10": {"on_each_member's_sign": {"agree": 12, "disagree": 0}, "on_each_pair's_order": {"agree": 62, "disagree": 0, "too_close_to_tell": 4}, "mean_difference": -0.171, "mean_absolute_difference_as_percent_of_the_mean_size": 5.5, "mean_absolute_difference_in_changes_between_members_as_percent_of_their_mean_size": 7.5}}}]}